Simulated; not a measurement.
{"formula": "La2GeWO8", "space_group": "I-4", "property": "infrared spectrum", "method": {"name": "r²SCAN, from the harmonic vibrations at Γ and the Born charges", "program": "dft", "known_error": "In our tests of r²SCAN on 200 measured infrared and Raman lines of 41 crystals, half of the frequencies were within 1.6% and nine in ten within 7%, soft ones worst, but no intensity was compared with a measurement."}, "notes": ["By symmetry, the optical modes are 6A, seen in Raman spectra alone; and 9B + 9E, seen in both Raman and infrared spectra.", "Only a few kinds of bond are examined in naming a mode's motion, so it may also stretch others.", "The lines are at their harmonic, transverse frequencies. Stability away from Γ wasn't calculated. Intensities are areas, averaged over directions and for a mole of the formula as it's written. A relative one has the largest as 100, and is null where symmetry forbids the line. Brackets give the direction of the field that is absorbed. Only the main shares of the kinetic energy are given.", "The values leave out spin–orbit coupling.", "The remaining notes are on the crystal's structure and ground state.", "In a wide-gap oxide of Ti, V, Nb, Ta, Mo or W, the gap in r²SCAN is typically 0 to 15% below the measured edge of absorption, by our tests."], "caution": "Some of these results are doubtful; see the notes after them.", "values": {"infrared_active_lines": 18, "strongest_line_cm-1": 782, "its_intensity_km_per_mol": 2909, "total_intensity_km_per_mol": 10343, "highest_polar_longitudinal_frequency_cm-1": 876, "lines": [{"frequency_cm-1": 49, "symmetry": "B (∥ c)", "relative_intensity": 0, "raman_active": true, "kinetic_energy": "W 53%, O 20%, La 19%"}, {"frequency_cm-1": 101, "symmetry": "E (⊥ c)", "relative_intensity": 5, "raman_active": true, "kinetic_energy": "O 36%, La 30%, W 24%"}, {"frequency_cm-1": 130, "symmetry": "E (⊥ c)", "relative_intensity": 9, "raman_active": true, "kinetic_energy": "La 56%, O 42%"}, {"frequency_cm-1": 150, "symmetry": "E (⊥ c)", "relative_intensity": 21, "raman_active": true, "kinetic_energy": "La 46%, O 27%, W 23%"}, {"frequency_cm-1": 164, "symmetry": "B (∥ c)", "relative_intensity": 18, "raman_active": true, "kinetic_energy": "La 44%, Ge 29%, O 25%"}, {"frequency_cm-1": 177, "symmetry": "B (∥ c)", "relative_intensity": 0, "raman_active": true, "kinetic_energy": "La 87%"}, {"frequency_cm-1": 208, "symmetry": "E (⊥ c)", "relative_intensity": 12, "raman_active": true, "kinetic_energy": "O 46%, Ge 29%, La 23%"}, {"frequency_cm-1": 220, "symmetry": "A", "relative_intensity": null, "raman_active": true, "kinetic_energy": "O 100%"}, {"frequency_cm-1": 260, "symmetry": "A", "relative_intensity": null, "raman_active": true, "kinetic_energy": "O 100%"}, {"frequency_cm-1": 263, "symmetry": "B (∥ c)", "relative_intensity": 13, "raman_active": true, "kinetic_energy": "O 73%, Ge 21%"}, {"frequency_cm-1": 278, "symmetry": "E (⊥ c)", "relative_intensity": 2, "raman_active": true, "kinetic_energy": "O 86%"}, {"frequency_cm-1": 324, "symmetry": "A", "relative_intensity": null, "raman_active": true, "kinetic_energy": "O 100%"}, {"frequency_cm-1": 336, "symmetry": "E (⊥ c)", "relative_intensity": 40, "raman_active": true, "kinetic_energy": "O 77%, Ge 21%"}, {"frequency_cm-1": 340, "symmetry": "B (∥ c)", "relative_intensity": 1, "raman_active": true, "kinetic_energy": "O 98%"}, {"frequency_cm-1": 404, "symmetry": "E (⊥ c)", "relative_intensity": 0, "raman_active": true, "kinetic_energy": "O 94%"}, {"frequency_cm-1": 411, "symmetry": "B (∥ c)", "relative_intensity": 10, "raman_active": true, "kinetic_energy": "O 87%"}, {"frequency_cm-1": 428, "symmetry": "B (∥ c)", "relative_intensity": 13, "raman_active": true, "kinetic_energy": "O 96%"}, {"frequency_cm-1": 473, "symmetry": "A", "relative_intensity": null, "raman_active": true, "kinetic_energy": "O 100%"}, {"frequency_cm-1": 640, "symmetry": "B (∥ c)", "relative_intensity": 24, "raman_active": true, "kinetic_energy": "O 85%", "motion": "stretches Ge–O"}, {"frequency_cm-1": 647, "symmetry": "E (⊥ c)", "relative_intensity": 58, "raman_active": true, "kinetic_energy": "O 83%, Ge 17%", "motion": "stretches Ge–O"}, {"frequency_cm-1": 720, "symmetry": "A", "relative_intensity": null, "raman_active": true, "kinetic_energy": "O 100%", "motion": "stretches Ge–O"}, {"frequency_cm-1": 782, "symmetry": "E (⊥ c)", "relative_intensity": 100, "raman_active": true, "kinetic_energy": "O 88%", "motion": "stretches W–O"}, {"frequency_cm-1": 808, "symmetry": "B (∥ c)", "relative_intensity": 27, "raman_active": true, "kinetic_energy": "O 89%", "motion": "stretches W–O"}, {"frequency_cm-1": 932, "symmetry": "A", "relative_intensity": null, "raman_active": true, "kinetic_energy": "O 100%", "motion": "stretches W–O"}]}, "structure": {"cell": {"a": 5.301, "c": 11.676}, "sites": [["La", "2a", 0, 0, 0], ["La", "2c", 0, 0.5, 0.25], ["Ge", "2b", 0, 0, 0.5], ["W", "2d", 0, 0.5, 0.75], ["O", "8g", 0.1419, 0.2506, 0.8301], ["O", "8g", 0.153, 0.7652, 0.4156]], "relaxed_in": "r²SCAN", "starting_structure": "a guess, made by putting other elements into another crystal's structure, and relaxing or resizing it with learned potentials"}, "ground_state": {"method": "r²SCAN", "program": "dft", "energy_above_hull_meV_per_atom": 0, "magnetic_order": "none"}, "notes_on_the_results": {"notes": ["The Born charges, as means over directions and each element's atoms, are 4.46 for La, 3.56 for Ge, 5.32 for W and −2.22 for O. A line's dipole needn't follow from the mean Born charges, since their principal values run from −3.86 to −0.99 for O.", "In this method a strain lowers the structure's energy, so it is mechanically unstable, and these values are for it undistorted."]}, "run_times": {"this_property": ["r²SCAN DFPT Γ-point phonons, permittivity and Born charges with their ground state (12 atoms, 75 k-points, further k-points of its own for the field's response): 21 s on 16 vCPUs (AMD EPYC)."]}}